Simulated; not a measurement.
{"formula": "FrRbAt2O6", "space_group": "Pm", "property": "Bader charges", "method": {"name": "r²SCAN, with Bader's analysis of the density", "program": "our DFT code", "known_error": "In our tests on over 100 crystals, our DFT code's and VASP's mean charges of an element differed by 0.01 e in the median, and by about 0.3 e at most, in perchlorates, where our DFT code's match a calculation with all the electrons."}, "notes": ["A Bader charge is not an oxidation state: in a salt it's usually smaller, and in an alloy it also counts how the atoms share the space.", "Our own script averages the atoms' charges, and gives any maximum of the density on a bond between two like atoms of a non-metal or metalloid to those atoms.", "The values leave out spin–orbit coupling.", "The remaining notes are on the crystal's structure and ground state.", "Nearly all the compounds of At and Fr from which the hull is built are copies of like elements' compounds, so a missing competing phase is likelier than usual.", "Spin–orbit coupling, left out unless a result names it, is strong in At. In our r²SCAN tests it raised four astatides' formation energies by 0.2 eV per At atom, lowered KAtF₄'s by as much, and narrowed the astatides' gaps by up to 0.9 eV.", "The gap in r²SCAN is typically 20 to 30% too narrow, by our tests.", "With spin–orbit coupling a gap in r²SCAN is usually too narrow, so it needn't be nearer the real one than the gap without."], "values": {"mean_charges_e": {"Fr": 0.87, "Rb": 0.88, "At": 2.67, "O": -1.18}, "mean_basin_volumes_Å3": {"Fr": 33.8, "Rb": 25.5, "At": 16.8, "O": 16.4}}, "structure": {"cell": {"a": 4.526, "b": 6.502, "c": 6.501, "beta": 90.31}, "sites": [["Fr", "1a", 0, 0, 0], ["Rb", "1b", -0.0018, 0.5, 0.5058], ["At", "1a", 0.5158, 0, 0.5135], ["At", "1b", 0.4829, 0.5, 0.0182], ["O", "1a", 0.945, 0, 0.4902], ["O", "1b", 0.0542, 0.5, 0.9873], ["O", "2c", 0.494, 0.2273, 0.7074], ["O", "2c", 0.5039, 0.2807, 0.2197]], "relaxed_in": "r²SCAN", "starting_structure": "a guess, made by putting other elements into another crystal's structure, with its cell estimated from like compounds, by learned potentials and a fit to DFT's volumes"}, "ground_state": {"method": "r²SCAN", "program": "our DFT code", "energy_above_hull_meV_per_atom": 10, "magnetic_order": "none"}, "run_times": {"this_property": ["Our DFT code, r²SCAN single point with Bader charges (10 atoms, 200 k-points): 50 s on 4 vCPUs (Intel Xeon)."]}}